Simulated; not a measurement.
{"property": "how strain changes a point defect's energies", "host": "wurtzite ZnO", "formula": "ZnO", "defect": "an interstitial Zn", "symbol": "Zn_i", "method": "Plane-wave PAW DFT, in a supercell of 140 sites with one k-point away from Γ, Gaussian smearing of 0.01 eV and no symmetry, at 0 K and without vibrations, dispersion or spin–orbit coupling. Each charge starts from its own lowest site, structure and spin, which a search of many sites, rebonded shapes and random moves had found in r²SCAN and HSE06, without strain and with an older build. HSE06 relaxed the atoms to 0.005 eV/Å without strain, and to 0.01 at each strain of the series. DD-r²SCAN and r²SCAN each moved the atoms again, without strain. Each method has its own lattice and elastic constants, and its cutoff's middle is 510 eV in HSE06, 570 eV in DD-r²SCAN and 570 eV in r²SCAN. DD-r²SCAN is a dielectric-dependent global hybrid on r²SCAN, whose 23.1% of exact exchange is the inverse of r²SCAN's optical permittivity. Each relaxed cell was searched for lower electronic states. A strained one starts from the unstrained structure and magnetic order, so another form may come lower under strain. Dipoles come from the stress less the perfect supercell's, averaged over the defect's own symmetry. Charged formation energies have Kumagai and Oba's correction, with r²SCAN's static permittivity and its slope in the strain. Their dipoles take the band edge's own slope, in place of the program's estimated offset.", "known_error": "Against measurements, and as a share of their mean size, HSE06 missed the volumes of 12 dopants in Si, Ge, GaAs and diamond by 20% on average, the pressure shifts of 16 levels in Si, Ge, GaAs and InP by 19%, and the traceless dipoles of 6 defects in Si and diamond by 26%, with every clear sign right. Most of those levels' shifts are largely the band's own. No other host was checked, and so no oxide or nitride.", "definitions": "Strain and stress are positive in tension. The conventional cell's a lies along x and its b in the plane of x and y, and tensors are listed as xx, yy, zz, yz, xz and xy. The elastic dipole is minus the formation energy's slope in the strain, with the atoms' chemical potentials fixed. The relaxation volume is that energy's slope in the pressure, where 1 Å³ is 6.24 meV/GPa. It's the crystal's change of volume at a fixed number of sites. An atom's listed neighbours are only its nearest, and may leave out bonds that are over about a tenth longer. A charged defect's values depend on where its electrons go, and have the Fermi level tied to the valence band's top unless they name the conduction band. Where a strain splits either edge, dipoles and slopes take its mean, while the series takes the highest valence state and the lowest conduction one. Under biaxial strain the crystal is a film on the named plane with a free face, and under uniaxial stress a bar along the named direction with free sides, both by linear elasticity. The values hold only for the printed form and its copies under the host's symmetry. Any form on an unlike site or along an unlike bond (basal instead of along c, or the reverse) wasn't strained, though it can lie close in energy and have slopes of the other sign.", "notes": [], "host_crystal": {"space_group": "P6_3mc", "a_b_c_Å": {"HSE06": [3.249, 3.249, 5.221], "DD-r²SCAN": [3.226, 3.226, 5.176], "r²SCAN": [3.236, 3.236, 5.211]}, "volume_per_atom_Å3": {"HSE06": 11.94, "DD-r²SCAN": 11.66, "r²SCAN": 11.81}, "bulk_modulus_GPa": {"HSE06": 145, "DD-r²SCAN": 158, "r²SCAN": 150}, "elastic_constants_in_HSE06_GPa": {"C11": 213, "C12": 121, "C13": 105, "C33": 219, "C44": 43, "C66": 46}, "band_gap_eV": {"HSE06": 2.52, "DD-r²SCAN": 3.41, "r²SCAN": 1.26}, "gap_under_pressure_meV_per_GPa": {"HSE06": 16.1, "DD-r²SCAN": 15.4, "r²SCAN": 10.3}, "dipole_to_add_per_unit_charge_for_the_conduction_band_in_HSE06_eV": [1.6, 1.6, 3.6, 0.0, 0.0, 0.0]}, "states": [{"charge": 2, "net_spin_μB": 0, "structure_in_HSE06": {"point_group_within_0.1_Å": "3m", "in_words": "One Zn lies between the sites, with 3 O at 2.02 Å, 3 O at 2.34 to 2.35 Å, 3 Zn at 2.43 Å and 3 Zn at 2.67 to 2.68 Å. The host's other largest moves are Zn by 0.34 Å, Zn by 0.34 Å and Zn by 0.34 Å.", "nearest_atoms_Å": ["Zn 0.00 0.00 0.00", "O 1.55 -0.89 0.95", "O 0.00 1.78 0.95", "O -1.55 -0.89 0.95", "O 0.00 -1.78 -1.51", "O 1.55 0.90 -1.51", "O -1.55 0.90 -1.51", "Zn 0.00 2.14 -1.16", "Zn 1.85 -1.06 -1.17", "Zn -1.85 -1.06 -1.17", "Zn 0.00 -2.01 1.76", "Zn 1.73 1.00 1.78", "Zn -1.73 1.00 1.78"]}, "Bader_charges_and_volumes_in_HSE06": "Zn +1.26 e and 8.3 Å³; the perfect host's O -1.31 e and 13.4 Å³; the perfect host's Zn +1.31 e and 10.4 Å³", "elastic_dipole_eV": {"HSE06": [14.2, 14.2, 9.8, 0.0, 0.0, 0.0], "DD-r²SCAN": [14.5, 14.5, 9.7, 0.0, 0.0, 0.0], "r²SCAN": [14.9, 14.9, 11.0, 0.0, 0.0, 0.0]}, "relaxation_volume_Å3": {"HSE06": 14.0, "DD-r²SCAN": 13.0, "r²SCAN": 14.5}, "relaxation_volume_with_the_Fermi_level_at_the_conduction_band_Å3": {"HSE06": 19.2, "DD-r²SCAN": 17.9, "r²SCAN": 17.8}, "slopes_of_the_formation_energy": {"meV_per_%_of_biaxial_strain": {"(0 0 1)": {"HSE06": -190, "DD-r²SCAN": -189, "r²SCAN": -187}}, "meV_per_%_of_strain_under_uniaxial_stress": {"[1 0 0]": {"HSE06": -54, "DD-r²SCAN": -52, "r²SCAN": -49}}}}], "agreement_of_the_methods": "Each of the defect's volumes and slopes has 3 methods. Of the 4 that aren't close to zero, they agree on every sign, and their range is a median 8% of the largest size.", "series_in_HSE06": {"hydrostatic_pressure": {"volume_change_%": [-1.5, 0.0, 1.5], "pressure_GPa": [2.25, 0.0, -2.1], "band_gap_eV": [2.559, 2.524, 2.489], "charge_+2": {"change_in_formation_energy_meV": [187, 0, -185], "the_same_at_the_conduction_band_meV": [257, 0, -256], "mean_distance_from_Zn_to_its_3_nearest_O_Å": [2.026, 2.023, 2.02]}}, "biaxial_strain_on_(0 0 1)": {"strain_%": [-2.0, -1.0, 0.0, 1.0, 2.0], "stress_GPa": [-4.88, -2.39, 0.0, 2.27, 4.43], "volume_change_per_unit_strain": 1.04, "band_gap_eV": [2.508, 2.519, 2.524, 2.523, 2.516], "rise_of_the_valence_top_beyond_its_mean_slope_meV": [2, 1, 0, 1, 3], "charge_+2": {"change_in_formation_energy_meV": [384, 192, 0, -192, -384], "the_same_at_the_conduction_band_meV": [352, 182, 0, -194, -400], "mean_distance_from_Zn_to_its_3_nearest_O_Å": [2.004, 2.014, 2.023, 2.033, 2.044]}}, "uniaxial_stress_along_[1 0 0]": {"strain_%": [-1.0, 0.0, 1.0], "stress_GPa": [-1.33, 0.0, 1.3], "volume_change_per_unit_strain": 0.29, "band_gap_eV": [2.506, 2.524, 2.507], "rise_of_the_valence_top_beyond_its_mean_slope_meV": [17, 0, 16], "charge_+2": {"change_in_formation_energy_meV": [86, 0, -24], "the_same_at_the_conduction_band_meV": [50, 0, -58], "mean_distance_from_Zn_to_its_3_nearest_O_Å": [2.02, 2.023, 2.025]}}}, "run_times": ["HSE06 relaxation and search for lower states of the perfect supercell, in the DFT code (140 atoms): 24 s on one H200.", "HSE06 relaxation and search for lower states, in the DFT code (141 atoms): 29 s on one H100.", "HSE06 relaxations and searches for lower states under strain of the perfect supercell, in the DFT code (140 atoms): 40 s on one H100.", "HSE06 relaxations and searches for lower states under strain of the perfect supercell, in the DFT code, 2 runs (140 atoms): 40 to 72 s each on one H200.", "HSE06 relaxations and searches for lower states under strain, in the DFT code (141 atoms): 148 s on one H100.", "DD-r²SCAN relaxation and search for lower states of the perfect supercell, in the DFT code (140 atoms): 31 s on one H200.", "DD-r²SCAN relaxation and search for lower states, in the DFT code (141 atoms): 34 s on one H100.", "r²SCAN relaxation and search for lower states of the perfect supercell, in the DFT code (140 atoms): 112 s on 8 vCPUs (AMD EPYC).", "r²SCAN relaxation and search for lower states, in the DFT code (141 atoms): 178 s on 8 vCPUs (AMD EPYC)."]}